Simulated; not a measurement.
{"material": "I4/mmm NbPd₃(001) on Fm-3m KH(100)", "family": "metals on semiconductors and insulators", "design": {"substrate": "KH", "film": "NbPd3", "fit": 1}, "method": "One abrupt interface between two stoichiometric slabs in vacuum, at 0 K, with the film strained to the substrate. Indices are on the axes of each space group's standard setting. Each crystal was relaxed beforehand in r²SCAN+rVV10 in VASP. The learned potential PET-MAD ranked its faces and endings, and with D3 chose the arrangement, and but for magnetic metals and some other magnets set the film's thinning and inner displacements and each slab's far face, which DFT holds as they are. r²SCAN+rVV10 in our DFT code (PAW, 480 eV, dipole correction) relaxed up to 6 Å on each side of the interface, and the same atoms of each slab alone, for up to three pairs of endings. The values are those of the pair with the highest work of separation less the cost of its two cuts, which is the potential's less what the bare slabs gain in DFT. Band edges are those of the unstrained bulk crystals in HSE06, plus any spin–orbit shift from r²SCAN in VASP, lined up by the atoms' potentials in each slab's middle, and followed to the interface along any field there.", "check_against_measurements": {"summary": "The barriers were compared with published measurements on 249 pairs, whatever face was measured and with a pair's two barriers related by its measured gap, and were 0.45 eV off for electrons and 0.53 for holes (root mean square), with the largest misses on wide gaps. Their differences between two substrates under one metal beat predicting none, though for electrons only narrowly without the gaps of over 5 eV, but those between two metals on one substrate didn't: they were 0.44 eV off against 0.38, though 70% of those measured at 0.2 eV or more had the right sign. The works were compared with those of 62 pairs, mostly from liquid drops on ceramics or glass and then raised by 28% (the median by which the solid metals' calculated surface energies exceed their liquids' measured surface tensions), and were 0.76 J/m² too high on average, most of all on nitrides, SiC and diamond, and their differences were worse than predicting none (1.04 against 0.54 J/m²). The dipole is unchecked. Where two metals' barriers were calculated to differ by 0.65 eV or more, the measured difference was typically a third of that, so a ranking of metals is the calculation's, and may not hold in real contacts. The 25 electron barriers that were calculated at 0.6 eV or less, with 1.5 eV or more for holes, were 0.5 eV too low on average. About a fifth of the library was added after this comparison: most of its magnets, ordered alloys and semimetals, every crystal of over 24 atoms, and those with Pr, Nd or a noble gas. Eleven electron barriers with those metals, seven of them Cr's, were then 0.77 eV off, or 0.43 without Cr on BN, which was 2.2 eV too low. Three more were stopped unfinished.", "properties": {"electron barrier": {"bar": "missed, with an error in a change of substrate of 0.63 eV, against a bar of 0.40 and 1.31 for predicting no change", "least_change_taken_as_resolved": "0.65 eV"}, "hole barrier": {"bar": "missed, with an error in a change of substrate of 0.80 eV, against a bar of 0.40 and 1.71 for predicting no change", "least_change_taken_as_resolved": "0.8 eV"}}, "failed": {"a barrier's change between two metals on one substrate": "an error of 0.44 eV, against a bar of 0.40 and 0.38 for predicting no change", "work of separation": "an error in a change of 1.04 J/m², against a bar of 0.45 and 0.54 for predicting no change"}}, "known_limit": "Against measurements of liquid metals on crystals with a gap, this method's works of separation did worse than predicting no change. They are those of ideal, clean faces, and can be many times the measured ones, above all on diamond, SiC and nitrides. Our DFT code often warns that a k-mesh, which is shifted off Γ, lacks the crystal's symmetry. For 107 bulk crystals with that warning, the HSE06 gaps were within 0.1 eV of VASP's. Its effect on the slabs is untested.", "warnings": ["Nothing tests how far the two crystals would react in time, or whether this interface could be grown. Other faces, endings or oxygen contents can give very different values."], "caution": "Some of these results are doubtful; see the notes after them.", "substrate": {"formula": "KH", "space_group": "Fm-3m", "lattice_lengths_A": [5.623, 5.623, 5.623], "face": "(100)", "cells_in_the_ending": 1, "outer_planes_before_relaxing": "KH, KH at 2.8 Å", "on_the_relaxed_bare_face": "each element's outermost atom lies at a depth of 0.0 Å for K and 0.1 Å for H", "hse06_gap_eV": 4.51, "r2scan_rvv10_gap_without_spin_orbit_coupling_eV": 3.82, "spin_orbit_coupling_included": false, "bare_ionisation_energy_eV": 4.41, "bare_electron_affinity_eV": -0.1}, "film": {"formula": "NbPd3", "space_group": "I4/mmm", "lattice_lengths_A": [3.896, 3.896, 7.995], "face": "(001)", "cells_in_the_ending": 1, "outer_planes_before_relaxing": "NbPd, Pd₂ at 2.0 Å", "on_the_relaxed_bare_face": "each element's outermost atom lies at a depth of 0.0 Å for Pd and 0.1 Å for Nb", "note": "The lattice lengths are the unstrained crystal's, and the bare levels the strained film's.", "bare_work_function_eV": 4.78}, "fit": "1 cell of NbPd₃(001) on 1 of KH(100), with [010] along [011], in 15.8 Å² and 26 atoms; the film is strained by +2.1% and +2.1% in the plane and −2.0% along its normal", "values": {"electron_barrier_eV": 0.16, "hole_barrier_eV": 4.35, "work_of_separation_J_per_m2": 1.43, "shortest_distance_across_A": 2.01, "interface_dipole_eV": 4.72}, "standard_errors": {}, "definitions": {"electron_barrier_eV": "The substrate's conduction edge less the Fermi level.", "hole_barrier_eV": "The Fermi level less the substrate's valence edge.", "work_of_separation_J_per_m2": "The energy to part the interface into two relaxed slabs, with the film still strained.", "shortest_distance_across_A": "The shortest distance between an atom of the substrate and one of the film.", "interface_dipole_eV": "How far joining raises the film's levels against the substrate's, from where a common vacuum level puts them."}, "search": ["the learned potential PET-MAD, with D3's dispersion, relaxed 32 placings of 2 pairs of endings, and has a work of separation of 1.53 J/m² for this one", "KH ends, before relaxing and in one cell of its face, in KH, KH at 2.8 Å", "NbPd₃ ends, before relaxing and in one cell of its face, in NbPd, Pd₂ at 2.0 Å"], "other_endings": ["in the same DFT with NbPd₃ ending in Pd₂, NbPd at 2.0 Å, which ranks 0.54 J/m² behind: electron barrier 0.25 eV, hole barrier 4.26 eV, dipole +4.23 eV and work of separation 0.89 J/m², with a bare work function of 4.38 eV for NbPd₃ and Pd–H nearest across (its joined cell's furthest atom, of H, moved 0.78 Å; less sure, for a field in a slab)"], "bonding": "shortest distance across 2.01 Å (Nb–H, the film's atom first); contacts within 1.17 times their covalent radii and 0.7 Å of both atoms' shortest: Nb–H 6.3 per nm² at 2.01 Å, Pd–K 6.3 per nm² at 2.84 Å", "structure": {"cell_A": [[3.976, 0.0, 0.0], [0.0, 3.976, 0.0], [0.0, 0.0, 43.2]], "symbols": "K H K H K H K H K H K H K H Pd Pd Nb Pd Pd Pd Nb Pd Pd Pd Nb Pd", "substrate_atoms": 14, "positions_from_the_learned_potential_A": [[3.98, 3.98, 6.94], [1.98, 1.99, 6.99], [2.0, 2.0, 9.76], [3.97, 0.0, 9.75], [0.0, 0.0, 12.56], [1.99, 1.99, 12.56], [1.99, 1.99, 15.38], [3.98, -0.0, 15.38], [0.0, 0.0, 18.19], [1.99, 1.99, 18.19], [1.98, 1.99, 20.89], [3.96, 3.97, 21.1], [0.06, 3.96, 23.84], [1.92, 1.97, 24.57], [1.86, 3.94, 36.26], [3.85, 1.95, 36.26], [1.86, 1.96, 34.46], [3.85, 3.94, 34.44], [3.85, 1.95, 32.46], [1.86, 3.94, 32.46], [3.85, 3.94, 30.53], [1.86, 1.96, 30.52], [1.86, 3.95, 28.57], [3.85, 1.96, 28.57], [1.88, 1.97, 26.57], [3.84, 3.95, 26.7]], "relaxed_positions_A": [[3.98, 3.98, 6.94], [1.98, 1.99, 6.99], [2.0, 2.0, 9.76], [3.97, 0.0, 9.75], [0.0, 0.0, 12.56], [1.99, 1.99, 12.56], [1.99, 1.99, 15.38], [3.98, 0.0, 15.38], [0.0, 0.0, 18.19], [1.99, 1.99, 18.19], [1.96, 1.98, 21.03], [3.96, 3.97, 20.98], [-0.05, 3.96, 23.86], [1.91, 1.96, 24.5], [1.89, 3.95, 36.24], [3.88, 1.96, 36.24], [1.89, 1.97, 34.45], [3.87, 3.95, 34.42], [3.88, 1.96, 32.45], [1.89, 3.95, 32.45], [3.88, 3.95, 30.52], [1.89, 1.96, 30.51], [1.89, 3.95, 28.56], [3.88, 1.96, 28.56], [1.9, 1.96, 26.51], [3.88, 3.95, 26.7]], "largest_force_eV_per_A": 0.014}, "notes_on_the_results": {"warnings": ["The slab of KH carries a field, by which its levels are put 0.32 eV lower at the interface than in its middle. The values are less sure for that."]}, "run_times": ["structure search with the learned potential PET-MAD and D3 (26 atoms): 85 s on 16 vCPUs (Intel Xeon).", "r²SCAN+rVV10 potentials and edges of a bulk crystal in our DFT code (2 atoms): 6 s on 16 vCPUs (Intel Xeon).", "HSE06 band edges of a bulk crystal in our DFT code (2 atoms): 4 s on 16 vCPUs (AMD EPYC).", "r²SCAN+rVV10 relaxation of a slab in our DFT code (26 atoms): 335 s on 16 vCPUs (AMD EPYC).", "r²SCAN+rVV10 single point of a slab in our DFT code, 2 runs (26 atoms): 157 to 586 s each on 16 vCPUs (AMD EPYC).", "r²SCAN+rVV10 relaxation of a slab in our DFT code, 3 runs (12 to 14 atoms): 12 to 24 s each on 16 vCPUs (AMD EPYC).", "r²SCAN+rVV10 single point of a slab in our DFT code, 3 runs (12 to 14 atoms): 8 to 10 s each on 16 vCPUs (AMD EPYC).", "r²SCAN+rVV10 relaxation of a slab in our DFT code (26 atoms): 108 s on 16 vCPUs (AMD EPYC)."]}